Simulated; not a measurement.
{"formula": "Y6Ir2Ga", "space_group": "Immm", "property": "Bader charges", "method": {"name": "r²SCAN, with Bader's analysis of the density", "program": "our DFT code", "known_error": "In our tests on over 100 crystals, our DFT code's and VASP's mean charges of an element differed by 0.01 e in the median, and by about 0.3 e at most, in perchlorates, where our DFT code's match a calculation with all the electrons."}, "notes": ["Sites are numbered by element in the order of the structure's list, and are given only where an element's atoms differ by 0.05 e or more.", "A Bader charge is not an oxidation state: in a salt it's usually smaller, and in an alloy it also counts how the atoms share the space.", "Our own script averages the atoms' charges, and gives any maximum of the density on a bond between two like atoms of a non-metal or metalloid to those atoms.", "Electrons between the atoms, as in an electride, count as an atom's unless the density has a maximum there.", "The values leave out spin–orbit coupling."], "structure": {"cell": {"a": 9.381, "b": 9.599, "c": 10.219}, "sites": [["Y", "8l", 0, 0.303, 0.2401], ["Y", "8m", 0.1903, 0, 0.1686], ["Y", "8n", 0.2794, 0.3218, 0], ["Ir", "4g", 0, 0.1697, 0], ["Ir", "4i", 0, 0, 0.3719], ["Ga", "2b", 0, 0.5, 0.5], ["Ga", "2d", 0.5, 0, 0.5]], "relaxed_in": "r²SCAN", "starting_structure": "a guess, made by putting other elements into another crystal's structure, and relaxing or resizing it with learned potentials"}, "values": {"mean_charges_e": {"Y": 1.22, "Ir": -2.56, "Ga": -2.22}, "charges_of_unlike_sites_e": {"Y1": 0.94, "Y2": 1.35, "Y3": 1.38, "Ir1": -2.59, "Ir2": -2.53, "Ga1": -2.49, "Ga2": -1.95}, "mean_basin_volumes_Å3": {"Y": 20.7, "Ir": 33.3, "Ga": 39.5}}, "ground_state": {"method": "r²SCAN", "program": "our DFT code", "energy_above_hull_meV_per_atom": 42, "magnetic_order": "none"}, "run_times": {"this_property": ["Our DFT code, r²SCAN single point with Bader charges (18 atoms, 192 k-points): 39 s on 16 vCPUs (Intel Xeon)."]}}